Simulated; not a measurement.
{"property": "binding of a point defect to a dislocation", "host": "Cu", "host_structure": "fcc", "dislocation": "1/2⟨110⟩ 60° dislocation", "burgers_vector": "1/2⟨110⟩, 2.52 Å long", "line": "⟨110⟩", "glide_plane": "{111}", "defect": "interstitial B", "series": ["Interstitials at the 1/2⟨110⟩ 60° dislocation in Cu, by defect", "Interstitial B at the dislocations of Cu, by dislocation", "Interstitial B at the 1/2⟨110⟩ 60° dislocation in fcc elements, by host"], "definition": "The defect's energy in the perfect crystal less that at its best place found at the core, each over the same cell without it, so that a positive value means attraction. The defect is defined by the atoms added and removed, and may take any shape.", "cell": "A periodic cell of 630 atoms, 7.6 Å long along the line, has two straight dislocations of opposite sign. Each lies 22 Å from the nearest other, and the cell was strained to cancel its mean normal stresses across the line, which leaves shear stresses of up to 0.9 GPa. Like dislocations repeat every 38 Å on a glide plane, which makes a split or spread core narrower than a lone one. One dislocation takes the defect.", "method": "Plane-wave PAW DFT in our DFT code, at 0 K, with no vibrations or spin–orbit coupling. Every run has a cutoff of 330 eV (the middle of its fade, and below the program's default for many elements), with our DFT code's larger frozen core for Cu, and Gaussian smearing of 0.25 eV. PBEsol relaxed the structures, at its own lattice. The values in r²SCAN and RPBE are single points on those, scaled to each one's own volume. Each supercell's energy follows our DFT code's search for lower electronic states, magnetic ones included. The reference is a perfect supercell of 243 atoms with the same length along the line. Forces are under 0.02 eV/Å, with the atoms over 10 Å across the line from the defect held, on a 1×1×2 k-mesh that is shifted by a quarter step. Half-shifted meshes of 2×3×8 and 3×3×8 in the two cells, run from the same moments with no new search, change PBEsol's binding by -0.13 eV, which is added to each method's value. They also decide between places within 0.08 eV.", "search": "At the core the learned potential PET-MAD made 72 relaxations, from unlike hollows and other places and from random leaps. DFT relaxed 4 structures: the lowest of those. The perfect crystal was searched likewise, with 1 in DFT.", "known_errors": "This kind of calculation narrowly missed its check against measurements. r²SCAN gave 9 of 13 bindings within a factor of 1.5 (median error 18%), while H in Al, N in Fe, O in Ta and Ag in Al were 36 to 70% too weak. Differences between like cases had 13 of 16 signs right, but a median error of 53%, where 50% was allowed. That covers only the hosts Al, Fe, Ni, Cu, Ag, Ta and W. In a test with embedded-atom potentials, this cell bound a vacancy 15% more strongly in Al and 26% more strongly in Cu than a cell over twice as wide. In 5 DFT repeats, a line at least half as long again changed the binding by 0.015 eV (3%) on average. In 11 random cases, a search twice as wide and from another seed changed none by over 0.03 eV (3%). On nine bindings in Al, Cu, Mo and W, eight of them in smaller cells, r²SCAN in VASP differed by 0.012 eV (2%) on average, and by at most 0.035 eV (9%). On 27 in Al, Nb and Ta it differed by 0.029 eV (4%) on average, and most for Fe, whose moments differed too: by 0.12 eV (14%) in Ta, and by 0.23 eV in Nb, where our DFT code found no binding. In 58 tests of r²SCAN, PBEsol and RPBE on small cells, these settings gave forces within 0.5% of those at 600 eV with the default cores.", "binding_energy_eV": {"PBEsol": 0.8, "r²SCAN": 0.78, "RPBE": 0.59}, "agreement": "All find attraction. They span 0.21 eV, or 29% of their mean size.", "by_place": {"about": "PBEsol's binding at each unlike place that it relaxed, on the relaxations' mesh, plus the finer meshes' change of the best place's binding. So the other rows can be 0.1 eV off.", "columns": ["x from the core's middle (Å)", "y", "the clean site's volume (% over the crystal's)", "nearest atoms", "binding (eV)"], "rows": [[4.9, 0.6, 2.5, "7 Cu at 1.95–2.34 Å", 0.8], [0.3, 0.6, 1.1, "7 Cu at 1.97–2.18 Å", 0.59], [-4.4, 0.7, 1.6, "7 Cu at 1.91–2.33 Å", 0.45], [-4.7, 2.2, 4.3, "6 Cu at 1.94–2.05 Å", 0.43]]}, "structures_in_PBEsol": {"about": "Of the main states. Atoms are given in Å from the guest, with z along the line, and at the core y normal to {111}. The crystal's nearest neighbours are 2.52 Å apart. An interstitial's clean site is the six nearest atoms of the clean cell. A Löwdin charge depends on its basis, and suits only a comparison of the two places.", "clean_core": {"atoms_unlike_the_crystal's_by_common_neighbour_analysis_in_2.52_ang_of_line": {"hcp": 6, "other": 5}}, "at_the_core": {"ang_from_the_core's_middle": 4.9, "side": "on the glide plane", "clean_site's_Voronoi_volume_percent_over_the_crystal's": 2.5, "nearest_atoms": "7 Cu at 1.95–2.34 Å", "host_atoms_that_moved_over_0.3_bonds": 0, "Lowdin_charge_e": -1.53, "moment_added_to_the_cell_muB": 0.0, "atoms": ["B 0.00 0.00 0.00", "Cu -1.42 0.77 -1.10", "Cu 1.43 0.74 1.12", "Cu 0.18 -1.47 1.36", "Cu 0.13 -1.51 -1.32", "Cu -1.17 0.73 1.54", "Cu 1.23 0.67 -1.55", "Cu -1.91 -1.34 0.13", "Cu 2.22 -1.31 -0.11", "Cu 0.25 2.57 -0.31", "Cu -2.00 -1.38 -2.41", "Cu 0.29 2.68 2.20", "Cu -2.13 2.73 0.49", "Cu -1.97 -1.37 2.66", "Cu 0.90 -3.49 0.01", "Cu 2.30 -1.34 2.44", "Cu 3.51 0.80 -0.29", "Cu -3.55 0.68 0.31", "Cu 2.27 -1.35 -2.64"]}, "in_the_perfect_crystal": {"nearest_atoms": "6 Cu at 1.93–1.94 Å", "host_atoms_that_moved_over_0.3_bonds": 0, "Lowdin_charge_e": -1.52, "moment_added_to_the_cell_muB": 0.0, "atoms": ["B 0.00 0.00 0.00", "Cu -0.79 -1.13 -1.35", "Cu 0.79 1.13 1.35", "Cu 0.80 1.13 -1.35", "Cu -0.80 -1.13 1.35", "Cu 1.58 -1.12 0.00", "Cu -1.58 1.12 0.00", "Cu -1.47 1.04 -2.52", "Cu 1.47 -1.04 2.52", "Cu 1.47 -1.04 -2.52", "Cu -1.47 1.04 2.53", "Cu 2.94 1.04 0.00", "Cu -2.94 -1.04 0.00", "Cu 0.00 3.11 0.00", "Cu 0.00 -3.11 0.00"]}}, "run_times": ["PBEsol relaxation of the host alone in the dipole's cell, with a search for lower electronic states, in our DFT code (630 atoms): 127 s on one H100.", "a search of a defect's sites and shapes, with the learned potential PET-MAD, 2 runs (243 to 630 atoms): 294 to 510 s each on 16 vCPUs (AMD EPYC, Intel Xeon).", "PBEsol relaxation of the defect in the dipole's cell, with a search for lower electronic states, in our DFT code, 2 runs (631 atoms): 117 to 119 s each on one H200.", "PBEsol relaxation of the defect in the dipole's cell, with a search for lower electronic states, in our DFT code, 2 runs (631 atoms): 123 to 131 s each on one H100.", "PBEsol single point of the host alone in the dipole's cell, on a finer mesh, in our DFT code (630 atoms): 132 s on one H100.", "PBEsol single point of the defect in the dipole's cell, on a finer mesh, in our DFT code (631 atoms): 183 s on one H100.", "r²SCAN single point of the defect in the dipole's cell, with a search for lower electronic states, in our DFT code (631 atoms): 173 s on one H200.", "r²SCAN single point of the host alone in the dipole's cell, with a search for lower electronic states, in our DFT code (630 atoms): 168 s on one H200.", "RPBE single point of the defect in the dipole's cell, with a search for lower electronic states, in our DFT code (631 atoms): 114 s on one H100.", "RPBE single point of the host alone in the dipole's cell, with a search for lower electronic states, in our DFT code (630 atoms): 108 s on one H200.", "PBEsol relaxation of the host alone in the perfect supercell, with a search for lower electronic states, in our DFT code (243 atoms): 452 s on 16 vCPUs (AMD EPYC).", "PBEsol relaxation of the defect in the perfect supercell, with a search for lower electronic states, in our DFT code (244 atoms): 844 s on 16 vCPUs (AMD EPYC).", "PBEsol single point of the host alone in the perfect supercell, on a finer mesh, in our DFT code (243 atoms): 25 s on one H100.", "PBEsol single point of the defect in the perfect supercell, on a finer mesh, in our DFT code (244 atoms): 23 s on one H200.", "r²SCAN single point of the defect in the perfect supercell, with a search for lower electronic states, in our DFT code (244 atoms): 1,159 s on 16 vCPUs (AMD EPYC).", "r²SCAN single point of the host alone in the perfect supercell, with a search for lower electronic states, in our DFT code (243 atoms): 711 s on 16 vCPUs (AMD EPYC).", "RPBE single point of the defect in the perfect supercell, with a search for lower electronic states, in our DFT code (244 atoms): 792 s on 16 vCPUs (AMD EPYC).", "RPBE single point of the host alone in the perfect supercell, with a search for lower electronic states, in our DFT code (243 atoms): 420 s on 16 vCPUs (AMD EPYC)."]}